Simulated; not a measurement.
{"formula": "Tl8Po3", "space_group": "C2/m", "property": "plasma frequency and Fermi velocity", "method": {"name": "r²SCAN+rVV10", "program": "The DFT code and BoltzTraP2 26.3.1", "known_error": "In our tests on 28 metals, its plasma frequencies missed the measured ones by 13% in the median and were mostly too high, most of all in the magnets Fe and FeSn, at 1.7 and 2.6 times the measured."}, "notes": ["BoltzTraP2 interpolated the bands from 1234 irreducible k-points. The sums over the Fermi surface are at 300 K, without spin–orbit coupling. The plasma frequency is Drude's, unscreened. All electrons are taken to have one mean free path λ, which isn't calculated. Correlations that make electrons heavier are left out.", "The remaining notes are on the crystal's structure and ground state.", "Nearly all the compounds of Po from which the hull is built are copies of like elements' compounds, so a missing competing phase is likelier than usual."], "structure": {"cell": {"a": 11.883, "b": 4.585, "c": 13.717, "beta": 107.89}, "sites": [["Tl", "4i", 0.1802, 0, 0.2717], ["Tl", "4i", 0.2687, 0, 0.9113], ["Tl", "4i", 0.3706, 0, 0.5411], ["Tl", "4i", 0.4571, 0, 0.179], ["Po", "2a", 0, 0, 0], ["Po", "4i", 0.0945, 0, 0.6491]], "relaxed_in": "r²SCAN+rVV10", "starting_structure": "a guess, made by putting other elements into another crystal's structure, with its cell estimated from like compounds, by learned potentials and a fit to DFT's volumes"}, "values": {"plasma_frequency_eV": 2.73, "rms_fermi_velocity_1e5_m_per_s": 6.12, "resistivity_times_mean_free_path_1e-16_ohm_m2": 42.3, "lowest_plasma_frequency_eV": 2.06, "highest_plasma_frequency_eV": 3.17, "resistivity_times_mean_free_path_along_best_axis_1e-16_ohm_m2": 32.3, "resistivity_times_mean_free_path_along_worst_axis_1e-16_ohm_m2": 68.5}, "ground_state": {"method": "r²SCAN+rVV10", "program": "dft", "energy_above_hull_meV_per_atom": 31, "magnetic_order": "none"}, "notes_on_the_results": {"notes": ["The plasma frequency is 3.17 eV along b, 2.85 at 10° from the normal to the bc plane and 2.06 at 10° from c, with a root mean square of 2.73. On their own k-mesh, these sums have 0.25 states per eV and atom at the Fermi level.", "The resistivity times λ is 32.3 × 10⁻¹⁶ Ω m² along b, 39.3 at 8° from the normal to the bc plane and 68.5 at 8° from c, with a harmonic mean of 42.3.", "The remaining notes are on the crystal's structure and ground state.", "Spin–orbit coupling takes the ground state's density of states at the Fermi level from 0.24 to 0.35 per eV per atom."]}, "run_times": {"this_property": ["r²SCAN+rVV10 single point with band energies, 7 runs (11 atoms, 144 k-points): from 16 s (bands at 162 k-points) to 10 min (bands at 1,234 k-points) on 16 vCPUs, summing to 17 min.", "BoltzTraP2, band interpolation and Boltzmann transport, 4 runs (11 atoms): from 2 s (5 bands, 58 irreducible k-points) to 8 s (6 bands, 1,234 irreducible k-points) on 4 vCPUs (Intel Xeon), summing to 16 s.", "Together these used 4.4 vCPU-hours."]}}